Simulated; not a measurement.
{"formula": "RbCmW2O8", "space_group": "C2/c", "property": "Bader charges", "method": {"name": "r²SCAN, with Bader's analysis of the density", "program": "our DFT code", "known_error": "In our tests on over 100 crystals, our DFT code's and VASP's mean charges of an element differed by 0.01 e in the median, and by about 0.3 e at most, in perchlorates, where our DFT code's match a calculation with all the electrons."}, "notes": ["Sites are numbered by element in the order of the structure's list, and are given only where an element's atoms differ by 0.05 e or more.", "A Bader charge is not an oxidation state: in a salt it's usually smaller, and in an alloy it also counts how the atoms share the space.", "Our own script averages the atoms' charges, and gives any maximum of the density on a bond between two like atoms of a non-metal or metalloid to those atoms.", "The values leave out spin–orbit coupling.", "The remaining notes are on the crystal's structure and ground state.", "Nearly all the compounds of Cm from which the hull is built are copies of like elements' compounds, so a missing competing phase is likelier than usual.", "In a wide-gap oxide of Ti, V, Nb, Ta, Mo or W, the gap in r²SCAN is typically 0 to 15% below the measured edge of absorption, by our tests.", "With spin–orbit coupling a gap in r²SCAN is usually too narrow, so it needn't be nearer the real one than the gap without.", "r²SCAN can choose the wrong magnetic order, or give one to a crystal that really has none."], "structure": {"cell": {"a": 10.807, "b": 10.636, "c": 7.65, "beta": 130.58}, "sites": [["Rb", "4e", 0, 0.1979, 0.25], ["Cm", "4e", 0, 0.7733, 0.25], ["W", "8f", 0.1929, 0.4992, 0.732], ["O", "8f", 0.0241, 0.3941, 0.9742], ["O", "8f", 0.1319, 0.0772, 0.6933], ["O", "8f", 0.1873, 0.4303, 0.4373], ["O", "8f", 0.2298, 0.1563, 0.1352]], "relaxed_in": "r²SCAN", "starting_structure": "a guess, made by putting other elements into another crystal's structure, with its cell estimated from like compounds, by learned potentials and a fit to DFT's volumes"}, "values": {"mean_charges_e": {"Rb": 0.88, "Cm": 2.24, "W": 3.07, "O": -1.16}, "charges_of_unlike_sites_e": {"O1": -1.24, "O2": -1.11, "O3": -1.1, "O4": -1.17}, "mean_basin_volumes_Å3": {"Rb": 23.3, "Cm": 16.7, "W": 9.2, "O": 13.6}}, "ground_state": {"method": "r²SCAN", "program": "our DFT code", "energy_above_hull_meV_per_atom": 0, "magnetic_order": "antiferromagnetic"}, "run_times": {"this_property": ["Our DFT code, r²SCAN single point with Bader charges (24 atoms, 5×5×5 k-mesh, spin-polarised): 1.8 min on 16 vCPUs (Intel Xeon)."]}}